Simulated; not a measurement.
{"material": "R-3m Bi₂Te₂S(0001) on Cmcm NaAlF₄(010)", "family": "junctions of semiconductors and insulators", "design": {"substrate": "NaAlF4", "film": "Bi2Te2S", "fit": 1}, "method": "One abrupt interface between two stoichiometric slabs in vacuum, at 0 K, with the film strained to the substrate. Indices are on the axes of each space group's standard setting. Each crystal was relaxed beforehand in r²SCAN+rVV10 in VASP. The learned potential PET-MAD ranked its faces and endings, and with D3 chose the arrangement, and but for magnetic metals and some other magnets set the film's thinning and inner displacements and each slab's far face, which DFT holds as they are. r²SCAN+rVV10 in our DFT code (PAW, 480 eV, dipole correction) relaxed up to 6 Å on each side of the interface, and the same atoms of each slab alone, for up to three pairs of endings. The values are those of the pair with the highest work of separation less the cost of its two cuts, which is the potential's less what the bare slabs gain in DFT. Band edges are those of the unstrained bulk crystals in HSE06, plus any spin–orbit shift, lined up by the atoms' potentials in each slab's middle, and followed to the interface along any field there. The spin–orbit shifts of Bi₂Te₂S are HSE06's own, on that build. They're how far the whole zone's edges move, against the mean potential, when the coupling is turned on.", "check_against_measurements": {"summary": "The valence offsets were compared with published measurements on 103 pairs, whatever face was measured, and the conduction offsets on 40, many of them derived from measured gaps. They were 0.91 and 0.93 eV off (root mean square). Half of the valence offsets were within 0.38 eV, but 19 missed by over 1 eV, and the worst by 3.9 eV. Sorted afterwards, those with a face that is said to be made neutral by a partly filled plane, or with a warning of a field, did no better than predicting no change, and those with a gap of over 6 eV were about 1.2 eV off. The work and the dipole are unchecked. About a fifth of the library was added after this comparison: most of its magnets, ordered alloys and semimetals, every crystal of over 24 atoms, and those with Pr, Nd or a noble gas.", "properties": {"valence offset": {"bar": "missed, with a mean error in a change of 0.92 eV, against a bar of 0.35 and 1.76 for predicting no change", "least_change_taken_as_resolved": "0.95 eV"}, "conduction offset": {"bar": "missed, with a mean error in a change of 0.70 eV, against a bar of 0.35 and 1.42 for predicting no change", "least_change_taken_as_resolved": "0.95 eV"}}}, "known_limit": "Our DFT code often warns that a k-mesh, which is shifted off Γ, lacks the crystal's symmetry. For 107 bulk crystals with that warning, the HSE06 gaps were within 0.1 eV of VASP's. Its effect on the slabs is untested.", "warnings": ["Nothing tests how far the two crystals would react in time, or whether this interface could be grown. Other faces, endings or oxygen contents can give very different values."], "caution": "Some of these results are doubtful; see the notes after them.", "substrate": {"formula": "NaAlF4", "space_group": "Cmcm", "lattice_lengths_A": [3.606, 14.765, 5.215], "face": "(010)", "cells_in_the_ending": 1, "outer_planes_before_relaxing": "Na, F₂ at 0.4 Å, AlF at 1.6 Å, F₂ at 2.9 Å", "on_the_relaxed_bare_face": "each element's outermost atom lies at a depth of 0.0 Å for Na, 0.0 Å for F and 1.2 Å for Al", "hse06_gap_eV": 9.29, "r2scan_rvv10_gap_without_spin_orbit_coupling_eV": 7.71, "spin_orbit_coupling_included": false, "bare_ionisation_energy_eV": 9.61, "bare_electron_affinity_eV": 0.32}, "film": {"formula": "Bi2Te2S", "space_group": "R-3m", "lattice_lengths_A": [4.259, 4.259, 30.581], "face": "(0001)", "cells_in_the_ending": 1, "outer_planes_before_relaxing": "Te, Bi at 1.8 Å", "on_the_relaxed_bare_face": "each element's outermost atom lies at a depth of 0.0 Å for Te, 1.8 Å for Bi and 3.6 Å for S", "note": "The lattice lengths are the unstrained crystal's, and the bare levels the strained film's.", "hse06_gap_eV": 0.14, "r2scan_rvv10_gap_without_spin_orbit_coupling_eV": 0.61, "spin_orbit_coupling_included": true, "bare_ionisation_energy_eV": 5.28, "bare_electron_affinity_eV": 5.14}, "fit": "5 cells of Bi₂Te₂S(0001) on 4 of NaAlF₄(010), with [10-10] along [100], in 75.2 Å² and 219 atoms; the film is strained by −2.1% and −2.2% in the plane and +2.3% along its normal", "values": {"valence_offset_eV": 4.49, "conduction_offset_eV": -4.66, "work_of_separation_J_per_m2": 0.21, "shortest_distance_across_A": 3.28, "interface_dipole_eV": 0.15, "alignment": "straddling (type I), with the lower conduction edge in Bi₂Te₂S and the higher valence edge in Bi₂Te₂S"}, "standard_errors": {}, "definitions": {"valence_offset_eV": "The film's valence edge less the substrate's.", "conduction_offset_eV": "The film's conduction edge less the substrate's.", "work_of_separation_J_per_m2": "The energy to part the interface into two relaxed slabs, with the film still strained.", "shortest_distance_across_A": "The shortest distance between an atom of the substrate and one of the film.", "interface_dipole_eV": "How far joining raises the film's levels against the substrate's, from where a common vacuum level puts them."}, "search": ["the learned potential PET-MAD, with D3's dispersion, relaxed 32 placings, and has a work of separation of 0.24 J/m² for this one", "NaAlF₄ ends, before relaxing and in one cell of its face, in Na, F₂ at 0.4 Å, AlF at 1.6 Å, F₂ at 2.9 Å", "Bi₂Te₂S ends, before relaxing and in one cell of its face, in Te, Bi at 1.8 Å"], "other_endings": [], "bonding": "shortest distance across 3.28 Å (Te–Na, the film's atom first); contacts within 1.17 times their covalent radii and 0.7 Å of both atoms' shortest: Te–Na 4.0 per nm² at 3.28 Å", "structure": {"cell_A": [[-7.213, 0.0, 0.0], [-3.606, -10.43, 0.0], [0.0, 0.0, 64.0]], "symbols": "Na F F Al F F F F Al F F Na Na F F Al F F F F Al F F Na Na F F Al F F F F Al F F Na Na F F Al F F F F Al F F Na Na F F Al F F F F Al F F Na Na F F Al F F F F Al F F Na Na F F Al F F F F Al F F Na Na F F Al F F F F Al F F Na Na F F Al F F F F Al F F Na Na F F Al F F F F Al F F Na Na F F Al F F F F Al F F Na Na F F Al F F F F Al F F Na Te Bi S Bi Te Te Bi S Bi Te Te Bi S Bi Te Te Bi S Bi Te Te Bi S Bi Te Te Bi S Bi Te Te Bi S Bi Te Te Bi S Bi Te Te Bi S Bi Te Te Bi S Bi Te Te Bi S Bi Te Te Bi S Bi Te Te Bi S Bi Te Te Bi S Bi Te Te Bi S Bi Te", "substrate_atoms": 144, "positions_from_the_learned_potential_A": [[-5.41, -1.3, 6.56], [-7.21, -5.18, 6.56], [-7.21, -2.63, 6.57], [-3.61, -3.91, 7.78], [-5.41, -3.91, 7.87], [-7.22, -2.61, 9.08], [-7.21, -5.22, 9.08], [-5.41, -1.3, 10.29], [-7.21, -1.3, 10.35], [-7.21, -0.06, 11.61], [-7.21, -2.55, 11.61], [-5.41, -3.91, 11.97], [-7.21, -1.3, 13.58], [-5.41, -5.16, 13.94], [-5.41, -2.67, 13.94], [-5.41, -3.91, 15.2], [-7.21, -3.91, 15.26], [-5.41, -2.61, 16.47], [-5.41, -5.21, 16.47], [-7.21, -1.3, 17.67], [-5.41, -1.3, 17.73], [-5.41, -0.06, 19.0], [-5.41, -2.55, 19.0], [-7.21, -3.91, 19.35], [-5.41, -1.3, 20.97], [-7.21, -5.16, 21.32], [-7.21, -2.67, 21.32], [-3.59, -3.91, 22.58], [-5.41, -3.91, 22.72], [-7.3, -2.61, 23.86], [-7.31, -5.22, 23.85], [-5.41, -1.42, 25.0], [-7.2, -1.3, 25.16], [-3.71, -0.03, 26.36], [-3.58, -2.57, 26.37], [-5.41, -3.89, 26.48], [-1.81, -1.3, 6.56], [-3.61, -5.18, 6.56], [-3.61, -2.63, 6.57], [-7.21, -3.91, 7.78], [-1.8, -3.91, 7.87], [-3.61, -2.61, 9.08], [-3.61, -5.22, 9.08], [-1.8, -1.3, 10.29], [-3.61, -1.3, 10.35], [-3.61, -0.06, 11.61], [-3.61, -2.55, 11.61], [-1.8, -3.91, 11.97], [-3.61, -1.3, 13.58], [-1.8, -5.16, 13.94], [-1.8, -2.67, 13.94], [-1.8, -3.91, 15.2], [-3.61, -3.91, 15.26], [-1.8, -2.61, 16.47], [-9.02, -5.21, 16.47], [-3.61, -1.3, 17.67], [-1.8, -1.3, 17.73], [-1.8, -0.06, 19.0], [-1.8, -2.55, 19.0], [-3.61, -3.91, 19.35], [-1.8, -1.3, 20.97], [-3.61, -5.16, 21.32], [-3.61, -2.67, 21.32], [-7.22, -3.91, 22.58], [-1.8, -3.91, 22.58], [-3.51, -2.61, 23.86], [-3.51, -5.22, 23.85], [-1.8, -1.2, 25.13], [-3.62, -1.3, 25.16], [-7.1, -0.03, 26.36], [-7.24, -2.57, 26.37], [-1.8, -3.92, 26.21], [-5.41, -6.51, 6.56], [-7.21, -10.39, 6.56], [-7.21, -7.85, 6.57], [-3.61, -9.13, 7.78], [-5.41, -9.13, 7.87], [-7.22, -7.83, 9.08], [-3.61, -0.0, 9.08], [-5.41, -6.52, 10.29], [-7.21, -6.52, 10.35], [-7.21, -5.27, 11.61], [-7.21, -7.76, 11.61], [-5.41, -9.13, 11.97], [-7.21, -6.52, 13.58], [-5.41, -10.37, 13.94], [-5.41, -7.88, 13.94], [-5.41, -9.13, 15.2], [-7.21, -9.13, 15.26], [-5.41, -7.82, 16.47], [-1.8, 0.0, 16.47], [-7.21, -6.52, 17.67], [-5.41, -6.52, 17.73], [-5.41, -5.27, 19.0], [-5.41, -7.76, 19.0], [-7.21, -9.13, 19.35], [-5.41, -6.52, 20.97], [-7.21, -10.37, 21.32], [-7.21, -7.88, 21.32], [-3.6, -9.13, 22.58], [-5.41, -9.13, 22.66], [-7.22, -7.82, 23.86], [-3.63, -0.01, 23.85], [-5.41, -6.44, 24.96], [-7.2, -6.52, 25.16], [-3.61, -5.24, 26.36], [-3.71, -7.79, 26.36], [-5.41, -9.23, 26.35], [-9.02, -6.51, 6.56], [-3.61, -10.39, 6.56], [-3.61, -7.85, 6.57], [-7.21, -9.13, 7.78], [-9.02, -9.13, 7.87], [-3.61, -7.83, 9.08], [-7.21, -0.0, 9.08], [-9.02, -6.52, 10.29], [-3.61, -6.52, 10.35], [-3.61, -5.27, 11.61], [-3.61, -7.76, 11.61], [-9.02, -9.13, 11.97], [-3.61, -6.52, 13.58], [-9.02, -10.37, 13.94], [-9.02, -7.88, 13.94], [-9.02, -9.13, 15.2], [-3.61, -9.13, 15.26], [-9.02, -7.82, 16.47], [-5.41, 0.0, 16.47], [-3.61, -6.52, 17.67], [-9.02, -6.52, 17.73], [-9.02, -5.27, 19.0], [-9.02, -7.76, 19.0], [-3.61, -9.13, 19.35], [-9.02, -6.52, 20.97], [-3.61, -10.37, 21.32], [-3.61, -7.88, 21.32], [-7.21, -9.13, 22.58], [-9.01, -9.12, 22.64], [-3.6, -7.82, 23.85], [-7.19, -0.01, 23.85], [-9.01, -6.6, 25.16], [-3.62, -6.52, 25.15], [-7.2, -5.24, 26.36], [-7.1, -7.78, 26.36], [-9.01, -9.02, 26.33], [-6.59, -8.12, 57.44], [-4.19, -8.12, 55.63], [-5.39, -6.04, 53.85], [-6.59, -8.12, 52.09], [-4.18, -8.12, 50.27], [-5.39, -6.04, 47.03], [-2.99, -6.04, 45.21], [-4.19, -8.13, 43.44], [-5.39, -6.04, 41.67], [-2.98, -6.04, 39.85], [-4.19, -8.13, 36.6], [-5.39, -6.04, 34.78], [-2.99, -6.03, 33.02], [-4.18, -8.11, 31.25], [-5.39, -6.05, 29.39], [-10.2, -10.21, 57.44], [-7.79, -10.21, 55.63], [-9.0, -8.13, 53.85], [-10.2, -10.21, 52.09], [-7.79, -10.21, 50.27], [-9.0, -8.13, 47.03], [-6.6, -8.13, 45.21], [-7.79, -10.21, 43.44], [-8.99, -8.12, 41.67], [-6.59, -8.12, 39.85], [-7.8, -10.21, 36.6], [-9.0, -8.13, 34.78], [-6.6, -8.13, 33.02], [-7.79, -10.22, 31.25], [-8.99, -8.12, 29.47], [-6.59, -3.95, 57.44], [-4.19, -3.95, 55.63], [-5.39, -1.87, 53.85], [-6.59, -3.95, 52.09], [-4.18, -3.95, 50.27], [-5.39, -1.87, 47.03], [-2.99, -1.87, 45.21], [-4.19, -3.95, 43.44], [-5.39, -1.87, 41.67], [-2.98, -1.87, 39.85], [-4.19, -3.96, 36.6], [-5.39, -1.87, 34.78], [-2.98, -1.88, 33.02], [-4.2, -3.95, 31.21], [-5.38, -1.84, 29.4], [-2.99, -1.87, 57.44], [-7.79, -1.86, 55.63], [-5.39, -10.21, 53.85], [-2.98, -1.87, 52.09], [-7.79, -1.87, 50.27], [-5.39, -10.21, 47.03], [-10.2, -10.21, 45.21], [-7.79, -1.87, 43.44], [-5.39, -10.21, 41.67], [-10.19, -10.21, 39.85], [-7.8, -1.87, 36.6], [-5.39, -10.21, 34.78], [-10.21, -10.2, 33.02], [-7.76, -1.87, 31.24], [-5.38, -10.21, 29.46], [-2.99, -6.04, 57.44], [-7.79, -6.04, 55.63], [-1.78, -3.95, 53.85], [-2.98, -6.04, 52.09], [-7.79, -6.04, 50.27], [-1.79, -3.96, 47.03], [-6.6, -3.95, 45.21], [-7.79, -6.04, 43.44], [-1.78, -3.95, 41.67], [-6.59, -3.95, 39.85], [-7.8, -6.04, 36.6], [-1.79, -3.95, 34.78], [-6.6, -3.95, 33.01], [-7.76, -6.03, 31.24], [-1.77, -3.95, 29.45]], "relaxed_positions_A": [[-5.41, -1.3, 6.56], [-7.21, -5.18, 6.56], [-7.21, -2.63, 6.57], [-3.61, -3.91, 7.78], [-5.41, -3.91, 7.87], [-7.22, -2.61, 9.08], [-7.21, -5.22, 9.08], [-5.41, -1.3, 10.29], [-7.21, -1.3, 10.35], [-7.21, -0.06, 11.61], [-7.21, -2.55, 11.61], [-5.41, -3.91, 11.97], [-7.21, -1.3, 13.58], [-5.41, -5.16, 13.94], [-5.41, -2.67, 13.94], [-5.41, -3.91, 15.2], [-7.21, -3.91, 15.26], [-5.41, -2.61, 16.47], [-5.41, -5.21, 16.47], [-7.21, -1.3, 17.67], [-5.41, -1.3, 17.73], [-5.41, -0.06, 19.0], [-5.41, -2.55, 19.0], [-7.21, -3.91, 19.35], [-5.41, -1.3, 20.97], [-7.21, -5.16, 21.32], [-7.21, -2.67, 21.32], [-3.59, -3.91, 22.58], [-5.41, -3.91, 22.72], [-7.31, -2.61, 23.86], [-7.32, -5.21, 23.85], [-5.41, -1.42, 24.98], [-7.2, -1.3, 25.16], [-3.72, -0.03, 26.35], [-3.58, -2.57, 26.36], [-5.41, -3.88, 26.5], [-1.81, -1.3, 6.56], [-3.61, -5.18, 6.56], [-3.61, -2.63, 6.57], [-7.21, -3.91, 7.78], [-1.8, -3.91, 7.87], [-3.61, -2.61, 9.08], [-3.61, -5.22, 9.08], [-1.8, -1.3, 10.29], [-3.61, -1.3, 10.35], [-3.61, -0.06, 11.61], [-3.61, -2.55, 11.61], [-1.8, -3.91, 11.97], [-3.61, -1.3, 13.58], [-1.8, -5.16, 13.94], [-1.8, -2.67, 13.94], [-1.8, -3.91, 15.2], [-3.61, -3.91, 15.26], [-1.8, -2.61, 16.47], [-9.02, -5.21, 16.47], [-3.61, -1.3, 17.67], [-1.8, -1.3, 17.73], [-1.8, -0.06, 19.0], [-1.8, -2.55, 19.0], [-3.61, -3.91, 19.35], [-1.8, -1.3, 20.97], [-3.61, -5.16, 21.32], [-3.61, -2.67, 21.32], [-7.22, -3.91, 22.58], [-1.8, -3.91, 22.57], [-3.5, -2.61, 23.86], [-3.5, -5.21, 23.85], [-1.8, -1.18, 25.13], [-3.62, -1.3, 25.16], [-7.09, -0.03, 26.35], [-7.24, -2.57, 26.36], [-1.8, -3.93, 26.19], [-5.41, -6.51, 6.56], [-7.21, -10.39, 6.56], [-7.21, -7.85, 6.57], [-3.61, -9.13, 7.78], [-5.41, -9.13, 7.87], [-7.22, -7.83, 9.08], [-3.61, -0.0, 9.08], [-5.41, -6.52, 10.29], [-7.21, -6.52, 10.35], [-7.21, -5.27, 11.61], [-7.21, -7.76, 11.61], [-5.41, -9.13, 11.97], [-7.21, -6.52, 13.58], [-5.41, -10.37, 13.94], [-5.41, -7.88, 13.94], [-5.41, -9.13, 15.2], [-7.21, -9.13, 15.26], [-5.41, -7.82, 16.47], [-1.8, 0.0, 16.47], [-7.21, -6.52, 17.67], [-5.41, -6.52, 17.73], [-5.41, -5.27, 19.0], [-5.41, -7.76, 19.0], [-7.21, -9.13, 19.35], [-5.41, -6.52, 20.97], [-7.21, -10.37, 21.32], [-7.21, -7.88, 21.32], [-3.6, -9.13, 22.58], [-5.41, -9.13, 22.66], [-7.23, -7.82, 23.85], [-3.62, -0.0, 23.85], [-5.41, -6.43, 24.94], [-7.19, -6.52, 25.15], [-3.62, -5.24, 26.36], [-3.72, -7.79, 26.36], [-5.41, -9.24, 26.34], [-9.02, -6.51, 6.56], [-3.61, -10.39, 6.56], [-3.61, -7.85, 6.57], [-7.21, -9.13, 7.78], [-9.02, -9.13, 7.87], [-3.61, -7.83, 9.08], [-7.21, -0.0, 9.08], [-9.02, -6.52, 10.29], [-3.61, -6.52, 10.35], [-3.61, -5.27, 11.61], [-3.61, -7.76, 11.61], [-9.02, -9.13, 11.97], [-3.61, -6.52, 13.58], [-9.02, -10.37, 13.94], [-9.02, -7.88, 13.94], [-9.02, -9.13, 15.2], [-3.61, -9.13, 15.26], [-9.02, -7.82, 16.47], [-5.41, 0.0, 16.47], [-3.61, -6.52, 17.67], [-9.02, -6.52, 17.73], [-9.02, -5.27, 19.0], [-9.02, -7.76, 19.0], [-3.61, -9.13, 19.35], [-9.02, -6.52, 20.97], [-3.61, -10.37, 21.32], [-3.61, -7.88, 21.32], [-7.21, -9.13, 22.58], [-9.02, -9.12, 22.63], [-3.59, -7.82, 23.85], [-7.19, -0.0, 23.85], [-9.02, -6.6, 25.16], [-3.62, -6.52, 25.16], [-7.19, -5.24, 26.36], [-7.09, -7.79, 26.35], [-9.01, -9.01, 26.32], [-6.59, -8.12, 57.46], [-4.19, -8.12, 55.65], [-5.39, -6.04, 53.87], [-6.59, -8.12, 52.11], [-4.18, -8.12, 50.29], [-5.39, -6.04, 47.04], [-2.99, -6.04, 45.22], [-4.19, -8.12, 43.45], [-5.39, -6.03, 41.68], [-2.98, -6.03, 39.87], [-4.19, -8.12, 36.62], [-5.39, -6.04, 34.8], [-2.99, -6.03, 33.03], [-4.18, -8.12, 31.26], [-5.38, -6.05, 29.42], [-10.2, -10.21, 57.46], [-7.79, -10.2, 55.65], [-8.99, -8.12, 53.87], [-10.19, -10.2, 52.11], [-7.79, -10.2, 50.29], [-9.0, -8.12, 47.04], [-6.59, -8.12, 45.22], [-7.79, -10.21, 43.45], [-8.99, -8.12, 41.68], [-6.59, -8.12, 39.87], [-7.8, -10.21, 36.62], [-9.0, -8.12, 34.8], [-6.59, -8.13, 33.03], [-7.78, -10.21, 31.26], [-8.99, -8.12, 29.47], [-6.59, -3.95, 57.46], [-4.19, -3.94, 55.65], [-5.39, -1.86, 53.87], [-6.59, -3.95, 52.11], [-4.18, -3.95, 50.29], [-5.39, -1.87, 47.04], [-2.99, -1.86, 45.22], [-4.19, -3.95, 43.45], [-5.39, -1.86, 41.68], [-2.98, -1.86, 39.87], [-4.19, -3.95, 36.62], [-5.39, -1.86, 34.8], [-2.99, -1.87, 33.03], [-4.19, -3.95, 31.23], [-5.38, -1.85, 29.43], [-2.98, -1.86, 57.46], [-7.79, -1.86, 55.65], [-5.39, -10.21, 53.87], [-2.98, -1.86, 52.11], [-7.79, -1.86, 50.29], [-5.39, -10.21, 47.04], [-10.2, -10.21, 45.22], [-7.79, -1.86, 43.45], [-5.39, -10.2, 41.68], [-10.19, -10.2, 39.87], [-7.8, -1.87, 36.62], [-5.39, -10.21, 34.8], [-10.2, -10.2, 33.03], [-7.76, -1.87, 31.26], [-5.38, -10.22, 29.47], [-2.98, -6.03, 57.46], [-7.79, -6.03, 55.65], [-1.78, -3.95, 53.87], [-2.98, -6.03, 52.11], [-7.79, -6.03, 50.29], [-1.79, -3.95, 47.04], [-6.59, -3.95, 45.22], [-7.79, -6.03, 43.45], [-1.78, -3.95, 41.68], [-6.59, -3.95, 39.87], [-7.8, -6.04, 36.62], [-1.79, -3.95, 34.8], [-6.59, -3.95, 33.02], [-7.76, -6.03, 31.25], [-1.77, -3.95, 29.46]], "largest_force_eV_per_A": 0.048}, "notes_on_the_results": {"warnings": ["Spin–orbit coupling may close or invert Bi₂Te₂S's gap, so its edges may be out by a few tenths of an eV.", "The comparison with measurements had no search of the whole zone, and took every spin–orbit shift from r²SCAN, so it doesn't test how the edges of Bi₂Te₂S are found here."]}, "run_times": ["structure search with the learned potential PET-MAD and D3 (219 atoms): 1,237 s on 16 vCPUs (AMD EPYC).", "r²SCAN+rVV10 potentials and edges of a bulk crystal in our DFT code, 2 runs (5 to 12 atoms): 8 to 14 s each on 16 vCPUs (AMD EPYC, Intel Xeon).", "HSE06 band edges of a bulk crystal in our DFT code, 2 runs (5 to 12 atoms): 6 to 16 s each on 16 vCPUs (AMD EPYC).", "r²SCAN+rVV10 relaxation of a slab in our DFT code, 3 runs (75 to 219 atoms): 59 to 805 s each on 16 vCPUs (AMD EPYC, Intel Xeon).", "r²SCAN+rVV10 single point of a slab in our DFT code, 3 runs (75 to 219 atoms): 54 to 340 s each on 16 vCPUs (AMD EPYC).", "HSE06 band edges of NaAlF₄, at listed points and over the zone, in our DFT code (12 atoms): 11 s on 16 vCPUs (AMD EPYC).", "HSE06 band edges of Bi₂Te₂S, at listed points and over the zone, in our DFT code (5 atoms): 21 s on 16 vCPUs (Intel Xeon).", "HSE06 band edges of Bi₂Te₂S over the zone, without and with spin–orbit coupling, each started from r²SCAN, in our DFT code (5 atoms): 418 s on 16 vCPUs (Intel Xeon)."]}